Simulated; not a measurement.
{"series": "Competing phases: a (hkl) superlattice of perovskite BaTiO₃ and BaZrO₃, with 3 and 1 planes of cations in turn, stress-free", "what_changes": "the layers' plane", "about": "These values are gathered from the members' own records, and the series may have further members that aren't given here. A pair of members is compared in the methods that have both. The methods disagree on it if two put it in opposite orders, each by more than any stated margin, and it's otherwise too close to tell if one is within that margin. Signs are counted likewise. A percentage is null where the mean size is within the margin. Agreement between methods doesn't show that they're right.", "quantities": [{"quantity": "its energy over the compounds into which it could split, in meV per formula unit", "methods_and_checks": ["DFT in VASP at 0 K, in small ordered cells, from structures that the learned potential PET-MAD proposed. Each functional has its own relaxations, but for HSE06, which is on the r²SCAN+rVV10 structures. For such cells it has no check against measurements."], "members": [{"member": "(001)", "r²SCAN+rVV10": 32.3, "PBEsol": 33.0, "LDA": 45.4, "HSE06": 21.6}, {"member": "(110)", "r²SCAN+rVV10": 16.6, "PBEsol": 18.4, "LDA": 26.1, "HSE06": 10.9}, {"member": "(111)", "r²SCAN+rVV10": 17.4, "PBEsol": 17.5, "LDA": 12.1, "HSE06": 24.1}], "agreement": {"margin": 1.5, "all methods": {"on_each_member's_sign": {"agree": 3, "disagree": 0}, "on_each_pair's_order": {"agree": 1, "disagree": 2}}, "PBEsol against r²SCAN+rVV10": {"on_each_member's_sign": {"agree": 3, "disagree": 0}, "on_each_pair's_order": {"agree": 2, "disagree": 0, "too_close_to_tell": 1}, "mean_difference": 0.867, "mean_absolute_difference_as_percent_of_the_mean_size": 3.9, "mean_absolute_difference_in_changes_between_members_as_percent_of_their_mean_size": 10.8}, "LDA against r²SCAN+rVV10": {"on_each_member's_sign": {"agree": 3, "disagree": 0}, "on_each_pair's_order": {"agree": 2, "disagree": 0, "too_close_to_tell": 1}, "mean_difference": 5.77, "mean_absolute_difference_as_percent_of_the_mean_size": 42.1, "mean_absolute_difference_in_changes_between_members_as_percent_of_their_mean_size": 117.2}, "HSE06 against r²SCAN+rVV10": {"on_each_member's_sign": {"agree": 3, "disagree": 0}, "on_each_pair's_order": {"agree": 1, "disagree": 1, "too_close_to_tell": 1}, "mean_difference": -3.23, "mean_absolute_difference_as_percent_of_the_mean_size": 34.8, "mean_absolute_difference_in_changes_between_members_as_percent_of_their_mean_size": 110.8}}}]}